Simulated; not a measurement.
{"material": "I4/mcm TiSb₂(101) on F-43m GaAs(110)", "family": "metals on semiconductors and insulators", "design": {"substrate": "GaAs", "film": "TiSb2", "fit": 1}, "method": "One abrupt interface between two stoichiometric slabs in vacuum, at 0 K, with the film strained to the substrate. Indices are on the axes of each space group's standard setting. Each crystal was relaxed beforehand in r²SCAN+rVV10 in VASP. The learned potential PET-MAD ranked its faces and endings, and with D3 chose the arrangement, and but for magnetic metals and some other magnets set the film's thinning and inner displacements and each slab's far face, which DFT holds as they are. r²SCAN+rVV10 in our DFT code (PAW, 480 eV, dipole correction) relaxed up to 6 Å on each side of the interface, and the same atoms of each slab alone, for up to three pairs of endings. The values are those of the pair with the highest work of separation less the cost of its two cuts, which is the potential's less what the bare slabs gain in DFT. Band edges are those of the unstrained bulk crystals in HSE06, plus any spin–orbit shift from r²SCAN in VASP, lined up by the atoms' potentials in each slab's middle, and followed to the interface along any field there.", "check_against_measurements": {"summary": "The barriers were compared with published measurements on 249 pairs, whatever face was measured and with a pair's two barriers related by its measured gap, and were 0.45 eV off for electrons and 0.53 for holes (root mean square), with the largest misses on wide gaps. Their differences between two substrates under one metal beat predicting none, though for electrons only narrowly without the gaps of over 5 eV, but those between two metals on one substrate didn't: they were 0.44 eV off against 0.38, though 70% of those measured at 0.2 eV or more had the right sign. The works were compared with those of 62 pairs, mostly from liquid drops on ceramics or glass and then raised by 28% (the median by which the solid metals' calculated surface energies exceed their liquids' measured surface tensions), and were 0.76 J/m² too high on average, most of all on nitrides, SiC and diamond, and their differences were worse than predicting none (1.04 against 0.54 J/m²). The dipole is unchecked. Where two metals' barriers were calculated to differ by 0.65 eV or more, the measured difference was typically a third of that, so a ranking of metals is the calculation's, and may not hold in real contacts. The 25 electron barriers that were calculated at 0.6 eV or less, with 1.5 eV or more for holes, were 0.5 eV too low on average. About a fifth of the library was added after this comparison: most of its magnets, ordered alloys and semimetals, every crystal of over 24 atoms, and those with Pr, Nd or a noble gas. Eleven electron barriers with those metals, seven of them Cr's, were then 0.77 eV off, or 0.43 without Cr on BN, which was 2.2 eV too low. Three more were stopped unfinished.", "properties": {"electron barrier": {"bar": "missed, with an error in a change of substrate of 0.63 eV, against a bar of 0.40 and 1.31 for predicting no change", "least_change_taken_as_resolved": "0.65 eV"}, "hole barrier": {"bar": "missed, with an error in a change of substrate of 0.80 eV, against a bar of 0.40 and 1.71 for predicting no change", "least_change_taken_as_resolved": "0.8 eV"}}, "failed": {"a barrier's change between two metals on one substrate": "an error of 0.44 eV, against a bar of 0.40 and 0.38 for predicting no change", "work of separation": "an error in a change of 1.04 J/m², against a bar of 0.45 and 0.54 for predicting no change"}}, "known_limit": "Against measurements of liquid metals on crystals with a gap, this method's works of separation did worse than predicting no change. They are those of ideal, clean faces, and can be many times the measured ones, above all on diamond, SiC and nitrides. Our DFT code often warns that a k-mesh, which is shifted off Γ, lacks the crystal's symmetry. For 107 bulk crystals with that warning, the HSE06 gaps were within 0.1 eV of VASP's. Its effect on the slabs is untested.", "warnings": ["Nothing tests how far the two crystals would react in time, or whether this interface could be grown. Other faces, endings or oxygen contents can give very different values."], "caution": "Some of these results are doubtful; see the notes after them.", "substrate": {"formula": "GaAs", "space_group": "F-43m", "lattice_lengths_A": [5.65, 5.65, 5.65], "face": "(110)", "cells_in_the_ending": 1, "outer_planes_before_relaxing": "GaAs, GaAs at 2.0 Å", "on_the_relaxed_bare_face": "each element's outermost atom lies at a depth of 0.0 Å for As and 0.7 Å for Ga", "hse06_gap_eV": 1.31, "r2scan_rvv10_gap_without_spin_orbit_coupling_eV": 1.02, "spin_orbit_coupling_included": true, "bare_ionisation_energy_eV": 5.17, "bare_electron_affinity_eV": 3.86}, "film": {"formula": "TiSb2", "space_group": "I4/mcm", "lattice_lengths_A": [6.677, 6.677, 5.785], "face": "(101)", "cells_in_the_ending": 1, "outer_planes_before_relaxing": "Sb, Ti at 0.4 Å, Sb at 0.9 Å, Sb at 2.2 Å", "on_the_relaxed_bare_face": "each element's outermost atom lies at a depth of 0.0 Å for Sb and 0.5 Å for Ti", "note": "The lattice lengths are the unstrained crystal's, and the bare levels the strained film's.", "bare_work_function_eV": 4.29}, "fit": "3 cells of TiSb₂(101) on 4 of GaAs(110), with [1-1-1] along [001], in 90.3 Å² and 150 atoms; the film is strained by +4.4% and −2.3% in the plane and −1.0% along its normal", "values": {"electron_barrier_eV": 0.68, "hole_barrier_eV": 0.62, "work_of_separation_J_per_m2": 0.97, "shortest_distance_across_A": 2.6, "interface_dipole_eV": -0.26}, "standard_errors": {}, "definitions": {"electron_barrier_eV": "The substrate's conduction edge less the Fermi level.", "hole_barrier_eV": "The Fermi level less the substrate's valence edge.", "work_of_separation_J_per_m2": "The energy to part the interface into two relaxed slabs, with the film still strained.", "shortest_distance_across_A": "The shortest distance between an atom of the substrate and one of the film.", "interface_dipole_eV": "How far joining raises the film's levels against the substrate's, from where a common vacuum level puts them."}, "search": ["the learned potential PET-MAD, with D3's dispersion, relaxed 32 placings, and has a work of separation of 1.09 J/m² for this one", "GaAs ends, before relaxing and in one cell of its face, in GaAs, GaAs at 2.0 Å", "TiSb₂ ends, before relaxing and in one cell of its face, in Sb, Ti at 0.4 Å, Sb at 0.9 Å, Sb at 2.2 Å"], "other_endings": [], "bonding": "shortest distance across 2.60 Å (Sb–Ga, the film's atom first); contacts within 1.17 times their covalent radii and 0.7 Å of both atoms' shortest: Sb–Ga 4.4 per nm² at 2.60–2.96 Å, Ti–As 4.4 per nm² at 2.63–2.87 Å, Sb–As 1.1 per nm² at 2.67 Å, Ti–Ga 2.2 per nm² at 2.77–2.91 Å", "structure": {"cell_A": [[0.0, 5.65, 0.0], [-15.98, 0.0, 0.0], [0.0, 0.0, 50.4]], "symbols": "Ga As Ga As Ga As Ga As Ga As Ga As Ga As Ga As Ga As Ga As Ga As Ga As Ga As Ga As Ga As Ga As Ga As Ga As Ga As Ga As Ga As Ga As Ga As Ga As Ga As Ga As Ga As Ga As Ga As Ga As Ga As Ga As Ga As Ga As Ga As Ga As Ga As Ga As Ga As Ga As Ga As Ga As Ga As Ga As Ga As Ga As Ga As Ga As Sb Ti Sb Sb Ti Sb Sb Ti Sb Sb Ti Sb Sb Ti Sb Sb Ti Sb Sb Ti Sb Sb Ti Sb Sb Ti Sb Sb Ti Sb Sb Ti Sb Sb Ti Sb Sb Ti Sb Sb Ti Sb Sb Ti Sb Sb Ti Sb Sb Ti Sb Sb Ti Sb", "substrate_atoms": 96, "positions_from_the_learned_potential_A": [[-9.99, 2.42, 7.99], [-11.99, 1.23, 7.32], [-11.99, 0.01, 9.47], [-9.99, 4.25, 9.57], [-9.99, 2.81, 11.57], [-11.99, 1.39, 11.54], [-11.98, 0.0, 13.55], [-9.99, 4.24, 13.55], [-9.99, 2.82, 15.55], [-11.98, 1.41, 15.55], [-11.98, 0.0, 17.55], [-9.99, 4.24, 17.55], [-9.99, 2.82, 19.54], [-11.98, 1.41, 19.54], [-11.98, 0.0, 21.54], [-9.99, 4.24, 21.54], [-9.99, 2.82, 23.54], [-11.98, 1.41, 23.54], [-11.97, 5.62, 25.47], [-9.96, 4.24, 25.54], [-9.98, 2.9, 27.58], [-11.94, 1.5, 27.36], [-11.84, 5.63, 29.16], [-10.08, 4.09, 29.72], [-6.0, 2.42, 7.99], [-8.0, 1.23, 7.32], [-7.99, 0.01, 9.47], [-6.0, 4.25, 9.57], [-5.99, 2.81, 11.57], [-7.99, 1.39, 11.54], [-7.99, 0.0, 13.55], [-5.99, 4.24, 13.55], [-5.99, 2.82, 15.55], [-7.99, 1.41, 15.55], [-7.99, 0.0, 17.55], [-5.99, 4.24, 17.55], [-5.99, 2.82, 19.54], [-7.99, 1.41, 19.54], [-7.99, 0.0, 21.54], [-5.99, 4.24, 21.54], [-5.99, 2.82, 23.54], [-7.99, 1.41, 23.54], [-7.99, 0.03, 25.56], [-6.01, 4.23, 25.57], [-6.06, 2.78, 27.53], [-8.05, 1.39, 27.63], [-8.23, 0.06, 29.7], [-6.02, 4.25, 29.53], [-2.0, 2.42, 7.99], [-4.0, 1.23, 7.32], [-4.0, 0.01, 9.47], [-2.0, 4.25, 9.57], [-2.0, 2.81, 11.57], [-4.0, 1.39, 11.54], [-3.99, 0.0, 13.55], [-2.0, 4.24, 13.55], [-2.0, 2.82, 15.55], [-3.99, 1.41, 15.55], [-3.99, 0.0, 17.55], [-2.0, 4.24, 17.55], [-2.0, 2.82, 19.54], [-3.99, 1.41, 19.54], [-3.99, 0.0, 21.54], [-2.0, 4.24, 21.54], [-2.0, 2.82, 23.54], [-3.99, 1.41, 23.54], [-4.0, 0.01, 25.57], [-2.01, 4.23, 25.55], [-1.99, 2.76, 27.51], [-4.02, 1.4, 27.62], [-3.87, 5.53, 29.56], [-1.89, 4.08, 29.51], [-13.99, 2.42, 7.99], [-0.01, 1.23, 7.32], [-0.0, 0.01, 9.47], [-13.98, 4.25, 9.57], [-13.98, 2.81, 11.57], [-0.0, 1.39, 11.54], [-15.98, 0.0, 13.55], [-13.98, 4.24, 13.55], [-13.98, 2.82, 15.55], [0.0, 1.41, 15.55], [0.0, 0.0, 17.55], [-13.98, 4.24, 17.55], [-13.98, 2.82, 19.54], [-15.98, 1.41, 19.54], [-15.98, 0.0, 21.54], [-13.98, 4.24, 21.54], [-13.98, 2.82, 23.54], [0.0, 1.41, 23.54], [-15.98, 5.64, 25.5], [-13.98, 4.24, 25.52], [-13.95, 2.84, 27.51], [-15.94, 1.42, 27.47], [-15.88, 5.54, 29.34], [-13.81, 4.24, 29.52], [-6.76, 1.9, 43.08], [-6.26, 4.79, 42.61], [-3.71, 3.21, 42.5], [-4.3, 0.57, 41.18], [-1.96, 4.46, 40.52], [-6.51, 3.5, 40.13], [-3.99, 3.39, 38.81], [-3.16, 0.52, 38.44], [-6.05, 0.68, 37.99], [-6.77, 3.88, 36.65], [-4.38, 2.16, 36.24], [-3.53, 4.93, 35.87], [-6.33, 1.07, 34.46], [-5.53, 3.89, 34.06], [-3.09, 2.14, 33.7], [-3.7, 5.4, 32.32], [-6.56, 5.49, 31.83], [-5.63, 2.57, 31.57], [-1.44, 0.02, 43.08], [-0.94, 2.91, 42.61], [-14.37, 1.32, 42.5], [-14.96, 4.34, 41.18], [-12.61, 2.58, 40.52], [-1.19, 1.62, 40.13], [-14.64, 1.5, 38.81], [-13.82, 4.29, 38.44], [-0.73, 4.45, 37.99], [-1.45, 2.0, 36.65], [-15.0, 0.25, 36.26], [-14.13, 3.07, 35.83], [-0.99, 4.79, 34.57], [-0.14, 1.89, 34.19], [-13.73, 0.21, 33.68], [-14.7, 3.31, 32.31], [-1.44, 3.65, 32.03], [-0.68, 0.99, 31.57], [-12.09, 3.79, 43.08], [-11.59, 1.03, 42.61], [-9.04, 5.09, 42.5], [-9.63, 2.45, 41.18], [-7.28, 0.7, 40.52], [-11.84, 5.39, 40.13], [-9.31, 5.27, 38.81], [-8.49, 2.41, 38.44], [-11.38, 2.56, 37.99], [-12.1, 0.12, 36.65], [-9.67, 4.06, 36.17], [-8.86, 1.18, 35.79], [-11.66, 3.05, 34.35], [-10.88, 0.18, 33.99], [-8.52, 4.08, 33.34], [-8.87, 1.41, 32.33], [-12.24, 4.25, 31.7], [-11.6, 1.44, 31.4]], "relaxed_positions_A": [[-9.99, 2.42, 7.99], [-11.99, 1.23, 7.32], [-11.99, 0.01, 9.47], [-9.99, 4.25, 9.57], [-9.99, 2.81, 11.57], [-11.99, 1.39, 11.54], [-11.98, 0.0, 13.55], [-9.99, 4.24, 13.55], [-9.99, 2.82, 15.55], [-11.98, 1.41, 15.55], [-11.98, 0.0, 17.55], [-9.99, 4.24, 17.55], [-9.99, 2.82, 19.54], [-11.98, 1.41, 19.54], [-11.98, 0.0, 21.54], [-9.99, 4.24, 21.54], [-9.99, 2.82, 23.54], [-11.98, 1.41, 23.54], [-11.98, 5.61, 25.47], [-9.96, 4.24, 25.54], [-9.97, 2.89, 27.57], [-11.95, 1.49, 27.35], [-11.85, 5.61, 29.15], [-10.07, 4.07, 29.71], [-6.0, 2.42, 7.99], [-8.0, 1.23, 7.32], [-7.99, 0.01, 9.47], [-6.0, 4.25, 9.57], [-5.99, 2.81, 11.57], [-7.99, 1.39, 11.54], [-7.99, 0.0, 13.55], [-5.99, 4.24, 13.55], [-5.99, 2.82, 15.55], [-7.99, 1.41, 15.55], [-7.99, 0.0, 17.55], [-5.99, 4.24, 17.55], [-5.99, 2.82, 19.54], [-7.99, 1.41, 19.54], [-7.99, 0.0, 21.54], [-5.99, 4.24, 21.54], [-5.99, 2.82, 23.54], [-7.99, 1.41, 23.54], [-7.99, 0.01, 25.56], [-6.0, 4.23, 25.56], [-6.04, 2.76, 27.52], [-8.04, 1.38, 27.62], [-8.24, 0.06, 29.71], [-6.06, 4.26, 29.52], [-2.0, 2.42, 7.99], [-4.0, 1.23, 7.32], [-4.0, 0.01, 9.47], [-2.0, 4.25, 9.57], [-2.0, 2.81, 11.57], [-4.0, 1.39, 11.54], [-3.99, 0.0, 13.55], [-2.0, 4.24, 13.55], [-2.0, 2.82, 15.55], [-3.99, 1.41, 15.55], [-3.99, 0.0, 17.55], [-2.0, 4.24, 17.55], [-2.0, 2.82, 19.54], [-3.99, 1.41, 19.54], [-3.99, 0.0, 21.54], [-2.0, 4.24, 21.54], [-2.0, 2.82, 23.54], [-3.99, 1.41, 23.54], [-4.0, 0.0, 25.58], [-2.01, 4.22, 25.55], [-1.99, 2.75, 27.51], [-4.02, 1.38, 27.63], [-3.88, 5.48, 29.57], [-1.9, 4.03, 29.54], [-13.99, 2.42, 7.99], [-0.01, 1.23, 7.32], [-0.0, 0.01, 9.47], [-13.98, 4.25, 9.57], [-13.98, 2.81, 11.57], [-0.0, 1.39, 11.54], [-15.98, 0.0, 13.55], [-13.98, 4.24, 13.55], [-13.98, 2.82, 15.55], [0.0, 1.41, 15.55], [0.0, 0.0, 17.55], [-13.98, 4.24, 17.55], [-13.98, 2.82, 19.54], [-15.98, 1.41, 19.54], [-15.98, 0.0, 21.54], [-13.98, 4.24, 21.54], [-13.98, 2.82, 23.54], [0.0, 1.41, 23.54], [-15.98, 5.63, 25.51], [-13.98, 4.23, 25.53], [-13.96, 2.82, 27.54], [-15.95, 1.39, 27.47], [-15.9, 5.51, 29.35], [-13.82, 4.24, 29.51], [-6.81, 2.01, 43.1], [-6.31, 4.9, 42.63], [-3.76, 3.31, 42.52], [-4.35, 0.67, 41.2], [-2.0, 4.57, 40.54], [-6.56, 3.61, 40.14], [-4.03, 3.49, 38.83], [-3.21, 0.63, 38.46], [-6.1, 0.78, 38.01], [-6.82, 3.99, 36.67], [-4.4, 2.25, 36.27], [-3.57, 5.01, 35.89], [-6.33, 1.07, 34.5], [-5.57, 3.9, 34.07], [-3.12, 2.18, 33.72], [-3.67, 5.38, 32.37], [-6.5, 5.49, 31.86], [-5.57, 2.58, 31.53], [-1.48, 0.12, 43.1], [-0.98, 3.01, 42.63], [-14.41, 1.43, 42.52], [-15.0, 4.44, 41.2], [-12.66, 2.68, 40.54], [-1.23, 1.72, 40.14], [-14.69, 1.61, 38.83], [-13.86, 4.39, 38.46], [-0.77, 4.55, 38.01], [-1.49, 2.1, 36.67], [-15.02, 0.34, 36.3], [-14.18, 3.18, 35.83], [-1.0, 4.85, 34.6], [-0.16, 1.94, 34.22], [-13.76, 0.3, 33.66], [-14.61, 3.32, 32.4], [-1.37, 3.63, 32.08], [-0.64, 0.99, 31.58], [-12.14, 3.89, 43.1], [-11.63, 1.13, 42.63], [-9.09, 5.19, 42.52], [-9.68, 2.56, 41.2], [-7.33, 0.8, 40.54], [-11.88, 5.49, 40.14], [-9.36, 5.37, 38.83], [-8.54, 2.51, 38.46], [-11.42, 2.67, 38.01], [-12.14, 0.22, 36.67], [-9.68, 4.12, 36.22], [-8.88, 1.23, 35.8], [-11.65, 3.12, 34.39], [-10.9, 0.21, 34.02], [-8.54, 4.12, 33.34], [-8.83, 1.39, 32.28], [-12.14, 4.22, 31.69], [-11.58, 1.4, 31.41]], "largest_force_eV_per_A": 0.068}, "notes_on_the_results": {"warnings": ["The joined cell has rearranged, moving an atom of Sb in TiSb₂ by 2.6 Å, and another search could end elsewhere."]}, "run_times": ["structure search with the learned potential PET-MAD and D3 (150 atoms): 237 s on 16 vCPUs (AMD EPYC).", "r²SCAN+rVV10 potentials and edges of a bulk crystal in our DFT code (2 atoms): 9 s on 16 vCPUs (Intel Xeon).", "HSE06 band edges of a bulk crystal in our DFT code (2 atoms): 11 s on 16 vCPUs (Intel Xeon).", "r²SCAN+rVV10 relaxation of a slab in our DFT code, 3 runs (54 to 150 atoms): 97 to 722 s each on 16 vCPUs (Intel Xeon).", "r²SCAN+rVV10 single point of a slab in our DFT code, 3 runs (54 to 150 atoms): 70 to 735 s each on 16 vCPUs (Intel Xeon)."]}